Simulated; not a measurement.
{"property": "migration barrier, by several methods", "host": "InGaAs2", "host_structure": "ordered zinc-blende", "defect": "interstitial Li", "charge": 1, "unpaired_electrons": 0, "definition": "The highest point of the lowest path that was found on which the guest can travel without end in at least one direction, counted from the defect's lowest form (a form is a relaxed local minimum), at a fixed charge and spin. As for diffusion in equilibrium, the path needn't pass through that form, though a guest that starts there has to get out of it first. The guest may take a host atom's site while that atom stays beside it (within 3.3 Å for the lowest form, unless the path has a lower one, and about 4.7 Å on the way, or 0.3 Å more in the larger cell). It leaves out the energy to form the defect, and any trapping at others. That path is r²SCAN's, for travel within the (0 0 1) plane. Only this charge was tried. It needn't be the stable one at a given Fermi level.", "in_every_method": "The structures are r²SCAN's, in fixed supercells on the host's r²SCAN lattice, and the other methods' values are at those. A method shares the doubts of those that it builds on. There is no zero-point, thermal or spin–orbit term, and the two functionals have no added dispersion term. The values are for supercells with no spin polarisation, and a state with opposite moments on two parts of the defect can be lower. A charged cell has a uniform background, and no correction, which would nearly cancel in a barrier.", "check_against_measurements": "The measured barriers were of guests and vacancies, mostly in silicon, all under 2.1 eV, and none of a halogen. RPA+ and CCSD(T) came no nearer than r²SCAN. The search can miss a lower form or path, which no later method would mend, and a measured barrier can include trapping or be along a harder direction.", "methods": [{"method": "r²SCAN", "program": "dft", "how": "Plane-wave PAW DFT, on the host's r²SCAN lattice, with the supercell fixed and all atoms free. Forms were relaxed from many starts and joined by climbing-image elastic bands, in r²SCAN at 420 eV, in 64 sites with 2×2×2 k-points. The search then went on from its low forms and hops in 144 sites with one mean-value k-point. In all it took 78 relaxations and 21 bands in r²SCAN. r²SCAN's barrier is from single points on the deciding structures, at 520 eV with 2×2×2 k-points. Those runs were made earlier, and aren't among the times below.", "known_error": "It missed 20 measured barriers in covalent semiconductors by 0.11 eV on average (at worst 0.75 too low).", "barrier_eV": 0.52}, {"method": "HSE06", "program": "dft", "how": "r²SCAN's value, plus the change from r²SCAN to HSE06 in self-consistent single points, in 64 sites at 520 eV with 2×2×2 k-points.", "known_error": "It missed 20 measured barriers in covalent semiconductors by 0.14 eV on average (at worst 0.76 too low).", "barrier_eV": 0.52}, {"method": "RPA+ on r²SCAN's orbitals", "program": "dft", "how": "r²SCAN's value, plus the change from r²SCAN to exact exchange with random-phase correlation and a local short-range correction, evaluated once on r²SCAN's orbitals. That is for the whole cell of 64 sites at 500 eV, without the cores' correlation, at the one k-point (½, ½, 0).", "known_error": "It missed 19 measured barriers in covalent semiconductors by 0.11 eV on average (at worst 0.78 too low). Another k-point moved its change by up to 0.24 eV in a test with a small gap, and by 0.03 or less in four others.", "barrier_eV": 0.53, "each_run_with_its_scf": ["38.4 minutes on 32 vCPUs, with 27 GiB", "35.7 minutes on 32 vCPUs, with 27 GiB"]}, {"method": "RPA+ on HSE06's orbitals", "program": "dft", "how": "HSE06's value, plus the change from HSE06 to exact exchange with random-phase correlation and a local short-range correction, evaluated once on HSE06's orbitals. That is for the whole cell of 64 sites at 500 eV, without the cores' correlation, at the one k-point (½, ½, 0).", "known_error": "It missed 20 measured barriers in covalent semiconductors by 0.11 eV on average (at worst 0.77 too low). Other k-points moved its change by up to 0.05 eV in five hops in Si and Ge.", "doubts": ["Some of these results are doubtful; see the notes after them."], "barrier_eV": 0.53, "each_run_with_its_scf": ["52.3 minutes on 60 vCPUs, with 49 GiB", "33.5 minutes on 60 vCPUs, with 48 GiB"], "notes_on_the_results": {"doubts": ["The program warned of gap_may_close, as given below."]}}, {"method": "CCSD(T) embedded in RPA+", "program": "dft", "how": "The value in RPA+ on HSE06's orbitals, plus the change when coupled cluster with singles, doubles and perturbative triples replaces it for a region around the defect, in the same cell and at the same k-point. It keeps about 8 to 11 virtual natural orbitals for each occupied one, with an MP2 correction for more. The rest of the crystal stays in RPA+.", "known_error": "It missed 20 measured barriers in covalent semiconductors by 0.11 eV on average (at worst 0.73 too low). A larger region or more virtual orbitals moved it by up to 0.03 eV in five simple closed-shell hops.", "why_null": "It wasn't run, since a region of whole shells, with all the nearest neighbours of the atoms that change, would have over about 48 occupied orbitals, the limit that was set for these machines' memory.", "barrier_eV": null}], "warnings_in_those_runs": {"gap_may_close": "In an SCF for embedding: The band gap may be spurious or overestimated because this calculation uses exact exchange with too few k-points."}, "structures": {"about": "r²SCAN's places in the smaller cell, in Å, of the atoms near the change, at the minimum and then at the saddle, where like atoms are paired by nearness. The saddle needn't lie beside the minimum, so the arrows needn't show a single hop, and an atom's periodic image may be nearer to the guest than the place that is shown.", "unit_cell_ang": [[4.153, 0.0, 0.0], [0.0, 4.153, 0.0], [0.0, 0.0, 5.924]], "supercell_ang": [[0.0, 0.0, 11.847], [8.305, 8.305, 5.924], [-8.305, 8.305, -5.924]], "atoms": ["Li 0.00 0.00 0.00 → -1.14 0.00 -0.79", "As -2.11 0.00 1.39 → -2.13 0.00 1.43", "As 0.00 -2.11 -1.39 → 0.00 -2.10 -1.39", "As 0.00 2.11 -1.39 → 0.00 2.10 -1.39", "As 2.11 0.00 1.39 → 2.06 0.00 1.36", "Ga -2.11 -2.11 0.00 → -2.13 -2.21 0.07", "Ga -2.11 2.11 0.00 → -2.13 2.21 0.07", "In 0.00 0.00 -3.03 → 0.12 0.00 -3.12", "Ga 2.11 -2.11 0.00 → 2.08 -2.07 0.00", "Ga 2.11 2.11 0.00 → 2.08 2.07 0.00", "In 0.00 0.00 3.03 → 0.00 0.00 2.97"]}, "run_times": ["r²SCAN single point, in the DFT code, 2 runs (65 atoms): 35 to 45 s each on 16 vCPUs (AMD EPYC).", "HSE06 single point, in the DFT code, 2 runs (65 atoms): 230 to 246 s each on 16 vCPUs (AMD EPYC).", "RPA+ single point on r²SCAN's orbitals, in the DFT code, 2 runs (65 atoms): 2,142 to 2,305 s each on 32 vCPUs (AMD EPYC).", "RPA+ single point on HSE06's orbitals, in the DFT code, with no result, 2 runs (65 atoms): 1,095 to 1,106 s each on 32 vCPUs (AMD EPYC).", "RPA+ single point on HSE06's orbitals, in the DFT code, 2 runs (65 atoms): 2,008 to 3,142 s each on 60 vCPUs (AMD EPYC, Intel Xeon)."]}